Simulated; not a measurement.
{"material": "Pm-3m VRh₃(100) on Cmce Ba₂PdF₆(100)", "family": "metals on semiconductors and insulators", "design": {"substrate": "Ba2PdF6", "film": "VRh3", "fit": 1}, "method": "One abrupt interface between two stoichiometric slabs in vacuum, at 0 K, with the film strained to the substrate. Indices are on the axes of each space group's standard setting. Each crystal was relaxed beforehand in r²SCAN+rVV10 in VASP. The learned potential PET-MAD ranked its faces and endings, and with D3 chose the arrangement, and but for magnetic metals and some other magnets set the film's thinning and inner displacements and each slab's far face, which DFT holds as they are. r²SCAN+rVV10 in our DFT code (PAW, 480 eV, dipole correction) relaxed up to 6 Å on each side of the interface, and the same atoms of each slab alone, for up to three pairs of endings. The values are those of the pair with the highest work of separation less the cost of its two cuts, which is the potential's less what the bare slabs gain in DFT. Band edges are those of the unstrained bulk crystals in HSE06, plus any spin–orbit shift from r²SCAN in VASP, lined up by the atoms' potentials in each slab's middle, and followed to the interface along any field there.", "check_against_measurements": {"summary": "The barriers were compared with published measurements on 249 pairs, whatever face was measured and with a pair's two barriers related by its measured gap, and were 0.45 eV off for electrons and 0.53 for holes (root mean square), with the largest misses on wide gaps. Their differences between two substrates under one metal beat predicting none, though for electrons only narrowly without the gaps of over 5 eV, but those between two metals on one substrate didn't: they were 0.44 eV off against 0.38, though 70% of those measured at 0.2 eV or more had the right sign. The works were compared with those of 62 pairs, mostly from liquid drops on ceramics or glass and then raised by 28% (the median by which the solid metals' calculated surface energies exceed their liquids' measured surface tensions), and were 0.76 J/m² too high on average, most of all on nitrides, SiC and diamond, and their differences were worse than predicting none (1.04 against 0.54 J/m²). The dipole is unchecked. Where two metals' barriers were calculated to differ by 0.65 eV or more, the measured difference was typically a third of that, so a ranking of metals is the calculation's, and may not hold in real contacts. The 25 electron barriers that were calculated at 0.6 eV or less, with 1.5 eV or more for holes, were 0.5 eV too low on average. About a fifth of the library was added after this comparison: most of its magnets, ordered alloys and semimetals, every crystal of over 24 atoms, and those with Pr, Nd or a noble gas. Eleven electron barriers with those metals, seven of them Cr's, were then 0.77 eV off, or 0.43 without Cr on BN, which was 2.2 eV too low. Three more were stopped unfinished.", "properties": {"electron barrier": {"bar": "missed, with an error in a change of substrate of 0.63 eV, against a bar of 0.40 and 1.31 for predicting no change", "least_change_taken_as_resolved": "0.65 eV"}, "hole barrier": {"bar": "missed, with an error in a change of substrate of 0.80 eV, against a bar of 0.40 and 1.71 for predicting no change", "least_change_taken_as_resolved": "0.8 eV"}}, "failed": {"a barrier's change between two metals on one substrate": "an error of 0.44 eV, against a bar of 0.40 and 0.38 for predicting no change", "work of separation": "an error in a change of 1.04 J/m², against a bar of 0.45 and 0.54 for predicting no change"}}, "known_limit": "Against measurements of liquid metals on crystals with a gap, this method's works of separation did worse than predicting no change. They are those of ideal, clean faces, and can be many times the measured ones, above all on diamond, SiC and nitrides. Our DFT code often warns that a k-mesh, which is shifted off Γ, lacks the crystal's symmetry. For 107 bulk crystals with that warning, the HSE06 gaps were within 0.1 eV of VASP's. Its effect on the slabs is untested.", "warnings": ["Nothing tests how far the two crystals would react in time, or whether this interface could be grown. Other faces, endings or oxygen contents can give very different values."], "caution": "Some of these results are doubtful; see the notes after them.", "substrate": {"formula": "Ba2PdF6", "space_group": "Cmce", "lattice_lengths_A": [17.05, 6.141, 6.14], "face": "(100)", "cells_in_the_ending": 1, "outer_planes_before_relaxing": "F₂, Ba₂ at 1.5 Å, F₄ at 2.9 Å (the cut goes through a plane of F₄, and leaves it partly filled, with F₂)", "on_the_relaxed_bare_face": "each element's outermost atom lies at a depth of 0.0 Å for F, 1.1 Å for Ba and 3.8 Å for Pd", "hse06_gap_eV": 4.02, "r2scan_rvv10_gap_without_spin_orbit_coupling_eV": 2.19, "spin_orbit_coupling_included": true, "bare_ionisation_energy_eV": 7.53, "bare_electron_affinity_eV": 3.51}, "film": {"formula": "VRh3", "space_group": "Pm-3m", "lattice_lengths_A": [3.769, 3.769, 3.769], "face": "(100)", "cells_in_the_ending": 1, "outer_planes_before_relaxing": "VRh, Rh₂ at 1.9 Å", "on_the_relaxed_bare_face": "each element's outermost atom lies at a depth of 0.0 Å for Rh and 0.3 Å for V", "note": "The lattice lengths are the unstrained crystal's, and the bare levels the strained film's.", "bare_work_function_eV": 4.94}, "fit": "5 cells of VRh₃(100) on 2 of Ba₂PdF₆(100), with [02-1] along [01-1], in 75.4 Å² and 188 atoms; the film is strained by +3.0% and +3.0% in the plane and −2.6% along its normal", "values": {"electron_barrier_eV": 1.14, "hole_barrier_eV": 2.88, "work_of_separation_J_per_m2": 1.55, "shortest_distance_across_A": 1.89, "interface_dipole_eV": 0.29}, "standard_errors": {}, "definitions": {"electron_barrier_eV": "The substrate's conduction edge less the Fermi level.", "hole_barrier_eV": "The Fermi level less the substrate's valence edge.", "work_of_separation_J_per_m2": "The energy to part the interface into two relaxed slabs, with the film still strained.", "shortest_distance_across_A": "The shortest distance between an atom of the substrate and one of the film.", "interface_dipole_eV": "How far joining raises the film's levels against the substrate's, from where a common vacuum level puts them."}, "search": ["the learned potential PET-MAD, with D3's dispersion, relaxed 32 placings of 2 pairs of endings, and has a work of separation of 1.78 J/m² for this one", "Ba₂PdF₆ ends, before relaxing and in one cell of its face, in F₂, Ba₂ at 1.5 Å, F₄ at 2.9 Å (the cut goes through a plane of F₄, and leaves it partly filled, with F₂)", "VRh₃ ends, before relaxing and in one cell of its face, in VRh, Rh₂ at 1.9 Å"], "other_endings": ["in the same DFT with VRh₃ ending in Rh₂, VRh at 1.9 Å, which ranks 0.72 J/m² behind: electron barrier 0.96 eV, hole barrier 3.07 eV, dipole +0.25 eV and work of separation 0.83 J/m², with a bare work function of 4.72 eV for VRh₃ and Rh–F nearest across (its joined cell's furthest atom, of F, moved 0.92 Å; less sure, for a field in a slab and a rearranged bare slab)"], "bonding": "shortest distance across 1.89 Å (V–F, the film's atom first); contacts within 1.17 times their covalent radii and 0.7 Å of both atoms' shortest: V–F 5.3 per nm² at 1.89 Å, Rh–Ba 5.3 per nm² at 3.24–3.54 Å, V–Ba 1.3 per nm² at 3.67 Å", "structure": {"cell_A": [[6.14, 6.141, 0.0], [-6.14, 6.141, 0.0], [0.0, 0.0, 53.76]], "symbols": "F F Ba Ba F F F F Pd Pd F F F F Ba Ba F F F F Ba Ba F F F F Pd Pd F F F F Ba Ba F F F F Ba Ba F F F F Pd Pd F F F F Ba Ba F F F F Ba Ba F F F F Pd Pd F F F F Ba Ba F F F F Ba Ba F F F F Pd Pd F F F F Ba Ba F F F F Ba Ba F F F F Pd Pd F F F F Ba Ba F F Rh Rh V Rh Rh Rh V Rh Rh Rh V Rh Rh Rh V Rh Rh Rh V Rh Rh Rh V Rh Rh Rh V Rh Rh Rh V Rh Rh Rh V Rh Rh Rh V Rh Rh Rh V Rh Rh Rh V Rh Rh Rh V Rh Rh Rh V Rh Rh Rh V Rh Rh Rh V Rh Rh Rh V Rh Rh Rh V Rh Rh Rh V Rh Rh Rh V Rh", "substrate_atoms": 108, "positions_from_the_learned_potential_A": [[-1.48, 10.79, 7.19], [-4.65, 7.63, 7.19], [-3.07, 6.14, 8.41], [0.01, 3.07, 8.41], [-2.07, 10.2, 9.82], [-1.0, 7.14, 9.76], [-4.05, 8.22, 9.82], [1.0, 5.14, 9.75], [-3.07, 9.21, 11.2], [-6.14, 6.14, 11.17], [2.08, 2.09, 12.58], [0.99, 5.16, 12.58], [-2.08, 10.19, 12.58], [-0.99, 7.12, 12.58], [-3.07, 6.14, 13.91], [0.0, 3.07, 13.91], [-1.53, 7.71, 15.44], [-4.6, 7.64, 15.44], [1.53, 4.57, 15.44], [4.6, 4.64, 15.44], [-3.07, 9.21, 16.97], [0.0, 0.0, 16.97], [-2.08, 7.12, 18.3], [-0.99, 10.19, 18.3], [2.08, 5.16, 18.3], [0.99, 2.09, 18.3], [-3.07, 6.14, 19.7], [0.0, 3.07, 19.7], [2.08, 5.16, 21.11], [0.99, 2.09, 21.11], [-2.08, 7.12, 21.11], [-0.99, 10.19, 21.11], [-3.07, 9.21, 22.44], [0.0, 0.0, 22.44], [4.6, 4.64, 23.97], [1.53, 4.57, 23.97], [-4.6, 7.64, 23.97], [-1.53, 7.71, 23.97], [-3.07, 6.14, 25.5], [0.0, 3.07, 25.5], [4.0, 4.05, 26.83], [-0.97, 7.22, 26.96], [-4.06, 8.16, 26.91], [0.9, 5.16, 26.81], [-3.06, 9.18, 28.25], [-0.02, 12.24, 28.27], [-3.89, 8.11, 29.72], [0.79, 4.79, 29.58], [4.0, 4.17, 29.62], [-0.8, 7.14, 29.81], [2.62, 6.05, 30.77], [-0.03, 2.52, 30.67], [-2.46, 8.96, 32.11], [4.66, 6.97, 32.18], [-1.48, 4.65, 7.19], [1.49, 7.63, 7.19], [3.07, 6.14, 8.41], [0.01, 9.21, 8.41], [-2.07, 4.06, 9.82], [5.14, 7.14, 9.76], [2.09, 8.22, 9.82], [-5.14, 5.14, 9.75], [-3.07, 3.07, 11.2], [0.0, 6.14, 11.17], [2.08, 8.23, 12.58], [-5.15, 5.16, 12.58], [-2.08, 4.05, 12.58], [5.15, 7.12, 12.58], [3.07, 6.14, 13.91], [-0.0, 9.21, 13.91], [-1.53, 1.57, 15.44], [1.53, 7.64, 15.44], [1.53, 10.71, 15.44], [-1.53, 4.64, 15.44], [3.07, 9.21, 16.97], [-0.0, 6.14, 16.97], [4.06, 7.12, 18.3], [-0.99, 4.05, 18.3], [-4.06, 5.16, 18.3], [0.99, 8.23, 18.3], [3.07, 6.14, 19.7], [-0.0, 9.21, 19.7], [-4.06, 5.16, 21.11], [0.99, 8.23, 21.11], [4.06, 7.12, 21.11], [-0.99, 4.05, 21.11], [3.07, 9.21, 22.44], [-0.0, 6.14, 22.44], [-1.53, 4.64, 23.97], [1.53, 10.71, 23.97], [1.53, 7.64, 23.97], [-1.53, 1.57, 23.97], [3.07, 6.14, 25.5], [-0.0, 9.21, 25.5], [-2.04, 4.02, 26.94], [5.29, 6.88, 26.67], [2.07, 8.25, 26.9], [-4.93, 5.1, 27.11], [3.05, 9.21, 28.31], [-0.03, 6.08, 28.27], [1.98, 8.33, 29.75], [-5.22, 5.54, 30.0], [-2.07, 3.93, 29.82], [4.72, 6.97, 29.41], [-2.79, 6.1, 30.93], [-0.09, 9.48, 30.86], [0.89, 7.52, 32.26], [-0.34, 4.58, 32.2], [-2.11, 4.84, 46.57], [1.57, 9.76, 46.57], [-3.94, 5.46, 44.97], [-2.73, 3.0, 44.86], [-2.11, 4.85, 43.02], [1.57, 9.76, 43.02], [-3.95, 5.46, 41.24], [-2.73, 3.0, 41.24], [-2.11, 4.85, 39.41], [1.57, 9.76, 39.41], [-3.95, 5.49, 37.68], [-2.68, 2.95, 37.58], [-2.09, 4.83, 35.85], [1.57, 9.73, 35.88], [-4.01, 5.47, 34.21], [-2.97, 3.35, 33.83], [1.58, 3.62, 46.57], [-0.88, 2.39, 46.57], [-0.26, 4.24, 44.97], [0.95, 1.78, 44.86], [1.57, 3.62, 43.02], [-0.89, 2.39, 43.02], [-0.27, 4.23, 41.24], [0.96, 1.78, 41.24], [1.57, 3.62, 39.41], [-0.88, 2.39, 39.41], [-0.27, 4.22, 37.64], [0.91, 1.82, 37.58], [1.55, 3.6, 35.69], [-0.9, 2.39, 35.55], [-0.3, 4.31, 34.08], [1.14, 1.61, 33.9], [2.8, 7.3, 46.57], [0.35, 6.08, 46.57], [0.97, 7.92, 44.97], [2.18, 5.46, 44.86], [2.8, 7.3, 43.02], [0.34, 6.07, 43.02], [0.96, 7.92, 41.24], [2.19, 5.46, 41.24], [2.8, 7.3, 39.41], [0.34, 6.08, 39.41], [0.95, 7.91, 37.64], [2.19, 5.47, 37.55], [2.83, 7.32, 35.65], [0.33, 6.07, 35.66], [1.02, 7.96, 34.1], [2.27, 5.39, 33.94], [-5.79, 6.07, 46.57], [4.03, 4.85, 46.57], [4.65, 6.69, 44.97], [-0.27, 10.37, 44.86], [-5.8, 6.08, 43.02], [4.03, 4.85, 43.02], [4.64, 6.69, 41.24], [-0.27, 10.37, 41.24], [-5.8, 6.08, 39.41], [4.03, 4.85, 39.41], [4.63, 6.7, 37.66], [-0.31, 10.35, 37.59], [-5.85, 6.11, 35.84], [4.04, 4.81, 35.71], [4.7, 6.55, 34.02], [-0.09, 10.46, 33.96], [-0.88, 8.53, 46.57], [-3.34, 7.31, 46.57], [-2.72, 9.15, 44.97], [-1.5, 6.69, 44.86], [-0.89, 8.53, 43.02], [-3.34, 7.3, 43.02], [-2.73, 9.15, 41.24], [-1.5, 6.69, 41.24], [-0.88, 8.53, 39.41], [-3.34, 7.3, 39.41], [-2.71, 9.15, 37.66], [-1.46, 6.71, 37.59], [-0.89, 8.52, 35.64], [-3.33, 7.35, 35.87], [-2.78, 9.17, 33.97], [-1.75, 6.57, 33.96]], "relaxed_positions_A": [[-1.48, 10.79, 7.19], [-4.65, 7.63, 7.19], [-3.07, 6.14, 8.41], [0.01, 3.07, 8.41], [-2.07, 10.2, 9.82], [-1.0, 7.14, 9.76], [-4.05, 8.22, 9.82], [1.0, 5.14, 9.75], [-3.07, 9.21, 11.2], [-6.14, 6.14, 11.17], [2.08, 2.09, 12.58], [0.99, 5.16, 12.58], [-2.08, 10.19, 12.58], [-0.99, 7.12, 12.58], [-3.07, 6.14, 13.91], [0.0, 3.07, 13.91], [-1.53, 7.71, 15.44], [-4.6, 7.64, 15.44], [1.53, 4.57, 15.44], [4.6, 4.64, 15.44], [-3.07, 9.21, 16.97], [0.0, 0.0, 16.97], [-2.08, 7.12, 18.3], [-0.99, 10.19, 18.3], [2.08, 5.16, 18.3], [0.99, 2.09, 18.3], [-3.07, 6.14, 19.7], [0.0, 3.07, 19.7], [2.08, 5.16, 21.11], [0.99, 2.09, 21.11], [-2.08, 7.12, 21.11], [-0.99, 10.19, 21.11], [-3.07, 9.21, 22.44], [0.0, 0.0, 22.44], [4.6, 4.64, 23.97], [1.53, 4.57, 23.97], [-4.6, 7.64, 23.97], [-1.53, 7.71, 23.97], [-3.07, 6.14, 25.5], [0.0, 3.07, 25.5], [4.0, 4.04, 26.78], [-0.99, 7.23, 26.93], [-4.07, 8.15, 26.88], [0.91, 5.16, 26.74], [-3.06, 9.19, 28.23], [-0.03, 12.24, 28.26], [-3.87, 8.11, 29.72], [0.79, 4.72, 29.54], [3.98, 4.2, 29.61], [-0.77, 7.16, 29.81], [2.57, 6.04, 30.79], [-0.03, 2.47, 30.69], [-2.35, 8.88, 32.14], [4.55, 7.05, 32.21], [-1.48, 4.65, 7.19], [1.49, 7.63, 7.19], [3.07, 6.14, 8.41], [0.01, 9.21, 8.41], [-2.07, 4.06, 9.82], [5.14, 7.14, 9.76], [2.09, 8.22, 9.82], [-5.14, 5.14, 9.75], [-3.07, 3.07, 11.2], [0.0, 6.14, 11.17], [2.08, 8.23, 12.58], [-5.15, 5.16, 12.58], [-2.08, 4.05, 12.58], [5.15, 7.12, 12.58], [3.07, 6.14, 13.91], [0.0, 9.21, 13.91], [-1.53, 1.57, 15.44], [1.53, 7.64, 15.44], [1.53, 10.71, 15.44], [-1.53, 4.64, 15.44], [3.07, 9.21, 16.97], [0.0, 6.14, 16.97], [4.06, 7.12, 18.3], [-0.99, 4.05, 18.3], [-4.06, 5.16, 18.3], [0.99, 8.23, 18.3], [3.07, 6.14, 19.7], [0.0, 9.21, 19.7], [-4.06, 5.16, 21.11], [0.99, 8.23, 21.11], [4.06, 7.12, 21.11], [-0.99, 4.05, 21.11], [3.07, 9.21, 22.44], [0.0, 6.14, 22.44], [-1.53, 4.64, 23.97], [1.53, 10.71, 23.97], [1.53, 7.64, 23.97], [-1.53, 1.57, 23.97], [3.07, 6.14, 25.5], [0.0, 9.21, 25.5], [-2.03, 4.04, 26.91], [5.31, 6.88, 26.59], [2.08, 8.25, 26.84], [-4.92, 5.05, 27.07], [3.06, 9.21, 28.29], [-0.02, 6.07, 28.25], [1.96, 8.31, 29.73], [-5.2, 5.59, 30.03], [-2.05, 3.9, 29.82], [4.65, 6.97, 29.4], [-2.76, 6.09, 30.91], [-0.08, 9.49, 30.81], [0.81, 7.51, 32.28], [-0.34, 4.57, 32.2], [-2.1, 4.85, 46.57], [1.58, 9.77, 46.57], [-3.94, 5.47, 44.97], [-2.72, 3.01, 44.86], [-2.11, 4.85, 43.02], [1.57, 9.76, 43.02], [-3.95, 5.47, 41.24], [-2.72, 3.01, 41.24], [-2.11, 4.85, 39.41], [1.58, 9.76, 39.41], [-3.95, 5.49, 37.68], [-2.67, 2.94, 37.58], [-2.05, 4.81, 35.85], [1.56, 9.7, 35.88], [-3.98, 5.49, 34.31], [-3.02, 3.4, 33.82], [1.58, 3.62, 46.57], [-0.88, 2.4, 46.57], [-0.25, 4.24, 44.97], [0.96, 1.78, 44.86], [1.57, 3.62, 43.02], [-0.88, 2.39, 43.02], [-0.27, 4.24, 41.24], [0.96, 1.78, 41.24], [1.58, 3.62, 39.41], [-0.88, 2.4, 39.41], [-0.27, 4.23, 37.63], [0.94, 1.81, 37.59], [1.53, 3.62, 35.73], [-0.91, 2.4, 35.5], [-0.29, 4.3, 34.07], [1.15, 1.67, 33.93], [2.81, 7.31, 46.57], [0.35, 6.08, 46.57], [0.97, 7.92, 44.97], [2.19, 5.46, 44.86], [2.8, 7.31, 43.02], [0.35, 6.08, 43.02], [0.96, 7.92, 41.24], [2.19, 5.47, 41.24], [2.8, 7.31, 39.41], [0.35, 6.08, 39.41], [0.96, 7.93, 37.63], [2.2, 5.48, 37.55], [2.82, 7.32, 35.58], [0.33, 6.08, 35.62], [0.99, 7.94, 34.11], [2.24, 5.34, 33.94], [-5.79, 6.08, 46.57], [4.04, 4.85, 46.57], [4.66, 6.7, 44.97], [-0.27, 10.38, 44.86], [-5.79, 6.08, 43.02], [4.03, 4.85, 43.02], [4.65, 6.69, 41.24], [-0.27, 10.38, 41.24], [-5.79, 6.08, 39.41], [4.03, 4.85, 39.41], [4.63, 6.69, 37.65], [-0.31, 10.35, 37.59], [-5.88, 6.14, 35.83], [4.06, 4.82, 35.65], [4.68, 6.6, 34.04], [0.02, 10.53, 33.92], [-0.87, 8.53, 46.57], [-3.33, 7.31, 46.57], [-2.71, 9.15, 44.97], [-1.5, 6.69, 44.86], [-0.88, 8.54, 43.02], [-3.34, 7.31, 43.02], [-2.72, 9.15, 41.24], [-1.49, 6.69, 41.24], [-0.88, 8.54, 39.41], [-3.34, 7.31, 39.41], [-2.72, 9.16, 37.65], [-1.46, 6.71, 37.59], [-0.87, 8.54, 35.57], [-3.3, 7.43, 35.86], [-2.83, 9.14, 33.94], [-1.79, 6.55, 33.96]], "largest_force_eV_per_A": 0.063}, "notes_on_the_results": {"warnings": ["Ba₂PdF₆'s bare levels, and so the dipole, are those of its partly filled plane, and may be far from a real surface's. So may the line-up, where the crystals hardly bond.", "The joined cell has rearranged, moving an atom of F in Ba₂PdF₆ by 2.6 Å, and another search could end elsewhere.", "Alone, the slab of Ba₂PdF₆ has rearranged, moving an atom of F by 2.6 Å. Its bare levels are that slab's, and the work is measured against it."]}, "run_times": ["structure search with the learned potential PET-MAD and D3 (188 atoms): 392 s on 16 vCPUs (Intel Xeon).", "r²SCAN+rVV10 potentials and edges of a bulk crystal in our DFT code (18 atoms): 8 s on 16 vCPUs (AMD EPYC).", "HSE06 band edges of a bulk crystal in our DFT code (18 atoms): 13 s on 16 vCPUs (AMD EPYC).", "r²SCAN+rVV10 relaxation of a slab in our DFT code, 5 runs (80 to 188 atoms): 72 to 1,172 s each on 16 vCPUs (AMD EPYC, Intel Xeon).", "r²SCAN+rVV10 single point of a slab in our DFT code, 2 runs (188 atoms): 438 to 558 s each on 60 vCPUs (AMD EPYC, Intel Xeon).", "r²SCAN+rVV10 single point of a slab in our DFT code, 3 runs (80 to 108 atoms): 109 to 195 s each on 16 vCPUs (AMD EPYC, Intel Xeon)."]}